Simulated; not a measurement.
{"property": "local vibrational modes of a defect", "host": "wurtzite BeO", "formula": "BeO", "defect": "a vacancy of O paired with an interstitial H", "symbol": "v_O–H_i", "charge": "+1", "space_group_of_the_host": "P6_3mc", "series": ["Local modes of an interstitial H paired with another defect, in wurtzite BeO", "Local modes of v_O–H_i in wurtzite BeO, by charge", "Local modes of v_O–H_i(+1) across hosts"], "method": "Every value is calculated by DFT, and not measured, in the plane-wave PAW program VASP 6.6.1, and is in the meta-GGA r²SCAN unless it's under another method's name. The cell has 104 sites, on the lattice of r²SCAN in our DFT code, with one mean-value k-point, a cutoff of 500 eV and the PAW files Be, H_GW and O_GW_new. Its charge has a uniform background, and its forces no correction for that. Each run began with a rough one in PBEsol, from neutral atoms, whose mismatch in charge can set off a BRMIX warning there. The form and spin that it starts from were the lowest at this charge in HSE06, in a search of many sites, shapes and spins in our DFT code, on an earlier build, in which this charge is stable for some Fermi levels. That leaves out states whose carrier spreads into the host's bands. Such a search misses a lower form in about 4% of cases. r²SCAN relaxed that start, and moved the light atom (H#1) by ±0.02 Å along three axes. The other force constants began as the perfect supercell's in r²SCAN, with guessed springs for new bonds. Those that a local mode needs were then calculated, by further moves along it, until at least 95% of it lay along calculated moves. That analysis is by our own code. To compare methods, the screened hybrid HSE06 and the GGAs PBEsol and RPBE were each set to relax the defect in that cell, and to move it there along the highest of those modes, up to three (only the highest of a degenerate set), allowing for a small change in their shape. All keep that one lattice. Each method's own would change its values. There is no dispersion term, spin–orbit coupling, temperature or zero-point expansion of the lattice.", "lab_check": "For modes of H, r²SCAN passed a check against 43 measured lines, mostly stretches, in Si, Ge, III–V and II–VI compounds and oxides. Taking the anharmonic fundamental where one is given, it was 3.3% off on average and 12% at worst, and its changes between defects in one host were 15% off, with the right sign in all 61 that were over 3%. Ten of those stretches have only a harmonic value, which was 5% too high on average. With the same anharmonic shifts, HSE06 was about 4% off (mostly too high), PBEsol 6% (mostly too low) and RPBE 3%. Over both H and heavier atoms, 45 isotope shifts were 4.6% off. Most of the measured lines were read in abstracts, reviews and tables, and no mode in a gap of the host's bands was among them.", "known_error": "In 95 defects in oxides, nitrides and other crystals with wide gaps, a cell of about twice this size changed local modes by 0.5% on average and 2.6% at most, but for one that relaxed otherwise. A 2×2×2 k-mesh changed those of about 120 defects by 0.2% on average and 3% at most. Harder PAW files at 950 eV changed 115 defects' modes by 0.5% on average and 7% at most. Moving every atom changed three defects' by at most 0.2%. A mode near a band's edge can count as local in one cell and not in another, and one can be missed if it's weakly localised, above all in a gap, or if it lies mostly on a displaced neighbour. Under 1,000 cm⁻¹ HSE06's values, which come from its forces, are now and then rough. ", "definitions": "A local mode here lies outside the perfect crystal's phonon bands (over 1% above their top, or in a gap and 2.5% clear of them), and has at least 30% of its kinetic energy on the light atoms and their neighbours. The defect's other atoms may have modes of their own, which are given apart, and only where they were calculated and lie over 2% above the bands. The point group is that of the atoms within about 3 Å of the defect, to 0.05 Å. Modes that it makes degenerate are given as one, at their mean, since the cell's shape and its k-points can split them, and can lower the point group too. Wavenumbers are harmonic unless they're called anharmonic, and are for each element's commonest isotope. Whether a mode shows in infrared absorption or Raman scattering isn't calculated. A light atom's force constants and own wavenumbers are with every other atom held, along its three principal axes, and aren't lines of a spectrum. Its quartiles are those of the wavenumbers among which its kinetic energy along that axis is shared once all atoms move. Inside the host's bands these are rough, since they rest mostly on the perfect crystal's force constants, and are no sharp lines. A small v is a vacancy.", "notes": ["In the search the H simply filled the vacancy's site, so this is substitutional H."], "structure_in_r²SCAN": {"shape": "One H lies on a 4-fold site of O, with 4 Be at 1.78 to 1.90 Å.", "point_group": "C3v", "atoms_Å": {"H#1": "0.000 0.000 0.000", "Be#2": "0.000 -1.691 0.558", "Be#3": "-1.464 0.845 0.558", "Be#4": "1.465 0.846 0.558", "Be#5": "0.000 0.000 -1.898"}, "largest_force_left_eV/Å": 0.009}, "electrons_in_r²SCAN": {"net_spin_μB": 0, "least_gap_within_one_spin_at_the_k_point_eV": 8.31, "energies_of_other_net_spins_above_it_unrelaxed_eV": {"2 μB": 7.96}}, "top_of_the_host's_phonon_bands_in_r²SCAN": "1090 cm⁻¹, from the force constants of a perfect cell of 224 sites. Those lack the long-range field of the longest longitudinal optical waves, which may lie higher, or in a gap. Without that field a gap among the optical bands can also close, and a mode in it then isn't listed.", "local_modes": [{"r²SCAN_wavenumber_cm⁻¹": 1154, "degeneracy": 2, "split_in_this_cell_into_cm⁻¹": [1154, 1154], "lies": "6% above the host's phonon bands, but so near them that the longest longitudinal optical waves, which the cell lacks, may reach it", "shares_of_its_kinetic_energy": {"H#1": 0.72, "Be#5": 0.03, "Be#2": 0.02}, "isotopes_in_r²SCAN": [{"change": "D in place of H at H#1", "no_value": "It then mixes with other modes, or no longer counts as local."}], "by_method_cm⁻¹": {"r²SCAN": 1154, "HSE06": 1142, "PBEsol": 1117, "RPBE": 1145}, "methods'_range_as_%_of_their_mean": 3.3}, {"r²SCAN_wavenumber_cm⁻¹": 1121, "degeneracy": 1, "lies": "3% above the host's phonon bands, but so near them that the longest longitudinal optical waves, which the cell lacks, may reach it", "shares_of_its_kinetic_energy": {"H#1": 0.65, "Be#3": 0.04, "Be#4": 0.04, "Be#2": 0.04}, "moves_for_a_longest_of_1": {"H#1": "0.00 -0.02 1.00", "Be#2": "0.00 -0.03 -0.08", "Be#3": "-0.03 0.02 -0.08", "Be#4": "0.02 0.02 -0.08"}, "changes_of_bonds_with_those_moves": {"H#1–Be#2": -0.33, "H#1–Be#3": -0.3, "H#1–Be#4": -0.3, "H#1–Be#5": 0.97}, "direction_of_H#1's_move": "1° from the c axis", "isotopes_in_r²SCAN": [{"change": "D in place of H at H#1", "no_value": "It then mixes with other modes, or no longer counts as local."}], "by_method_cm⁻¹": {"r²SCAN": 1121, "HSE06": 1111, "PBEsol": 1083, "RPBE": 1106}, "methods'_range_as_%_of_their_mean": 3.4}], "light_atoms_in_r²SCAN": [{"atom": "H#1", "neighbours_Å": {"Be#2": 1.78, "Be#3": 1.781, "Be#4": 1.781, "Be#5": 1.898}, "principal_axes": [{"axis": "-0.81 -0.58 -0.02", "force_constant_eV/Å²": 4.38, "own_wavenumber_cm⁻¹": 1087, "quartiles_cm⁻¹": [1020, 1150, 1150]}, {"axis": "-0.58 0.81 0.03", "force_constant_eV/Å²": 4.37, "own_wavenumber_cm⁻¹": 1086, "quartiles_cm⁻¹": [1000, 1150, 1150]}, {"axis": "0.00 -0.03 1.00", "force_constant_eV/Å²": 4.03, "own_wavenumber_cm⁻¹": 1043, "quartiles_cm⁻¹": [1010, 1120, 1120]}], "harmonic_zero_point_energy_saved_by_D_meV": 57}], "bonds_by_method_Å": {"mean from H#1 to Be#2, Be#3 and Be#4": {"r²SCAN": 1.781, "HSE06": 1.782, "PBEsol": 1.775, "RPBE": 1.763}}, "host_crystal": {"primitive_cell_Å": ["2.6907 0.0000 0.0000", "-1.3454 2.3303 0.0000", "0.0000 0.0000 4.3706"], "supercell_matrices": {"104 sites": [[-1, -4, 0], [-3, 1, 0], [-1, -2, -2]]}}, "run_times": ["r²SCAN relaxation, force constants and local modes, in VASP, in the small cell (104 atoms): 1,296 s on 16 vCPUs (Intel Xeon).", "HSE06 relaxation and displacements, in VASP, in the small cell (104 atoms): 1,560 s on 16 vCPUs (Intel Xeon).", "PBEsol relaxation and displacements, in VASP, in the small cell (104 atoms): 313 s on 16 vCPUs (AMD EPYC).", "RPBE relaxation and displacements, in VASP, in the small cell (104 atoms): 347 s on 16 vCPUs (AMD EPYC).", "r²SCAN single point at another spin, in VASP, in the small cell (104 atoms): 243 s on 16 vCPUs (AMD EPYC)."]}